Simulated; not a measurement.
{"formula": "Y6PTe5", "space_group": "C2/m", "property": "electric field gradients and quadrupole couplings", "method": {"name": "r²SCAN+rVV10", "program": "dft", "known_error": "In our tests on 74 crystals, 83 quadrupole couplings of various elements lay typically 10% from the measured ones, and within 25% four times in five, though small ones can be far off."}, "notes": ["The gradients are for atoms at rest. Vzz is the tensor's principal value of largest size. A site's number counts its element's sites in the structure's order.", "Spin–orbit coupling is left out, which can move the gradients at and beside Te. In our tests it moved some heavy elements' by next to nothing, and Bi's in Bi₂Se₃ by over half."], "caution": "Some of these results are doubtful; see the notes after them.", "values": {"sites": {"Y1": {"Vzz_1e21_V_per_m2": -2.66, "asymmetry": 0.2}, "Y2": {"Vzz_1e21_V_per_m2": -2.73, "asymmetry": 0.21}, "P": {"Vzz_1e21_V_per_m2": 0.3, "asymmetry": 0.25, "Vzz_axis": "towards a neighbouring Y"}, "Te1": {"Vzz_1e21_V_per_m2": 7.5, "asymmetry": 0.68}, "Te2": {"Vzz_1e21_V_per_m2": -2.66, "asymmetry": 0.08}, "Te3": {"Vzz_1e21_V_per_m2": -4.95, "asymmetry": 0.37}}}, "structure": {"cell": {"a": 7.452, "b": 12.901, "c": 7.423, "beta": 109.39}, "sites": [["Y", "4i", 0.218, 0, 0.7676], ["Y", "8j", 0.2225, 0.1487, 0.2248], ["P", "2a", 0, 0, 0], ["Te", "2d", 0, 0.5, 0.5], ["Te", "4g", 0, 0.3354, 0], ["Te", "4h", 0, 0.1766, 0.5]], "relaxed_in": "r²SCAN+rVV10", "starting_structure": "a guess, made by putting other elements into another crystal's structure, and relaxing or resizing it with learned potentials"}, "ground_state": {"method": "r²SCAN+rVV10", "program": "dft", "energy_above_hull_meV_per_atom": 0, "magnetic_order": "none"}, "notes_on_the_results": {"notes": ["By Löwdin's projections, P's p orbital along the axis of Vzz holds 1.31 electrons, and the two across it 1.31 each on average. These counts move charge from anions to cations, so they compare only between sites with like neighbours, and to about 0.03 electron. In our tests an imbalance of under 0.2 electron followed the gradient poorly.", "At Y1, Y2, Te1, Te2 and Te3, a coarser mesh of k-points may change the gradient by up to a quarter, or by 0.04 × 10²¹ V/m² where it is small."]}, "run_times": {"this_property": ["r²SCAN+rVV10 single point with electric field gradients, 2 runs (12 atoms): 16 s (288 k-points) and 25 s (576 k-points) on 16 vCPUs (AMD EPYC).", "r²SCAN+rVV10 single point (12 atoms, 288 k-points): 24 s on 16 vCPUs (AMD EPYC).", "Together these used 17 vCPU-minutes."]}}